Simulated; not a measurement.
{"material": "C2/c Ta₂O₅(100) on Pm-3m LaAlO₃(110)", "family": "junctions of semiconductors and insulators", "design": {"substrate": "LaAlO3 Pm-3m", "film": "Ta2O5", "fit": 1}, "method": "One abrupt interface between two stoichiometric slabs in vacuum, at 0 K, with the film strained to the substrate. Indices are on the axes of each space group's standard setting. Each crystal was relaxed beforehand in r²SCAN+rVV10 in VASP. The learned potential PET-MAD ranked its faces and endings, and with D3 chose the arrangement, and but for magnetic metals and some other magnets set the film's thinning and inner displacements and each slab's far face, which DFT holds as they are. r²SCAN+rVV10 in our DFT code (PAW, 480 eV, dipole correction) relaxed up to 6 Å on each side of the interface, and the same atoms of each slab alone, for up to three pairs of endings. The values are those of the pair with the highest work of separation less the cost of its two cuts, which is the potential's less what the bare slabs gain in DFT. Band edges are those of the unstrained bulk crystals in HSE06, plus any spin–orbit shift from r²SCAN in VASP, lined up by the atoms' potentials in each slab's middle, and followed to the interface along any field there.", "check_against_measurements": {"summary": "The valence offsets were compared with published measurements on 103 pairs, whatever face was measured, and the conduction offsets on 40, many of them derived from measured gaps. They were 0.91 and 0.93 eV off (root mean square). Half of the valence offsets were within 0.38 eV, but 19 missed by over 1 eV, and the worst by 3.9 eV. Sorted afterwards, those with a face that is said to be made neutral by a partly filled plane, or with a warning of a field, did no better than predicting no change, and those with a gap of over 6 eV were about 1.2 eV off. The work and the dipole are unchecked. About a fifth of the library was added after this comparison: most of its magnets, ordered alloys and semimetals, every crystal of over 24 atoms, and those with Pr, Nd or a noble gas.", "properties": {"valence offset": {"bar": "missed, with a mean error in a change of 0.92 eV, against a bar of 0.35 and 1.76 for predicting no change", "least_change_taken_as_resolved": "0.95 eV"}, "conduction offset": {"bar": "missed, with a mean error in a change of 0.70 eV, against a bar of 0.35 and 1.42 for predicting no change", "least_change_taken_as_resolved": "0.95 eV"}}}, "known_limit": "Our DFT code often warns that a k-mesh, which is shifted off Γ, lacks the crystal's symmetry. For 107 bulk crystals with that warning, the HSE06 gaps were within 0.1 eV of VASP's. Its effect on the slabs is untested.", "warnings": ["This is the B form of Ta₂O₅, which is made under pressure, and not the form of usual films.", "Nothing tests how far the two crystals would react in time, or whether this interface could be grown. Other faces, endings or oxygen contents can give very different values."], "caution": "Some of these results are doubtful; see the notes after them.", "substrate": {"formula": "LaAlO3", "space_group": "Pm-3m", "lattice_lengths_A": [3.775, 3.775, 3.775], "face": "(110)", "cells_in_the_ending": 1, "outer_planes_before_relaxing": "O, LaAlO at 1.3 Å, O₂ at 2.7 Å (the cut goes through a plane of O₂, and leaves it partly filled, with O)", "on_the_relaxed_bare_face": "each element's outermost atom lies at a depth of 0.0 Å for O, 0.9 Å for La and 1.1 Å for Al", "hse06_gap_eV": 4.87, "r2scan_rvv10_gap_without_spin_orbit_coupling_eV": 4.0, "spin_orbit_coupling_included": true, "bare_ionisation_energy_eV": 7.39, "bare_electron_affinity_eV": 2.53}, "film": {"formula": "Ta2O5", "space_group": "C2/c", "lattice_lengths_A": [12.798, 4.838, 5.511], "face": "(100)", "cells_in_the_ending": 1, "outer_planes_before_relaxing": "O₂, Ta₂ at 0.8 Å, O₂ at 1.2 Å, O₂ at 2.5 Å", "on_the_relaxed_bare_face": "each element's outermost atom lies at a depth of 0.0 Å for O and 0.9 Å for Ta", "note": "The lattice lengths are the unstrained crystal's, and the bare levels the strained film's.", "hse06_gap_eV": 4.69, "r2scan_rvv10_gap_without_spin_orbit_coupling_eV": 3.68, "spin_orbit_coupling_included": true, "bare_ionisation_energy_eV": 8.82, "bare_electron_affinity_eV": 4.14}, "fit": "3 cells of Ta₂O₅(100) on 4 of LaAlO₃(110), with [001] along [1-10], in 80.6 Å² and 266 atoms; the film is strained by +4.0% and −3.1% in the plane and +0.1% along its normal", "values": {"valence_offset_eV": -0.21, "conduction_offset_eV": -0.39, "work_of_separation_J_per_m2": 1.27, "shortest_distance_across_A": 1.92, "interface_dipole_eV": 1.22, "alignment": "staggered (type II), with the lower conduction edge in Ta₂O₅ and the higher valence edge in LaAlO₃"}, "standard_errors": {}, "definitions": {"valence_offset_eV": "The film's valence edge less the substrate's.", "conduction_offset_eV": "The film's conduction edge less the substrate's.", "work_of_separation_J_per_m2": "The energy to part the interface into two relaxed slabs, with the film still strained.", "shortest_distance_across_A": "The shortest distance between an atom of the substrate and one of the film.", "interface_dipole_eV": "How far joining raises the film's levels against the substrate's, from where a common vacuum level puts them."}, "search": ["the learned potential PET-MAD, with D3's dispersion, relaxed 32 placings, and has a work of separation of 1.34 J/m² for this one", "LaAlO₃ ends, before relaxing and in one cell of its face, in O, LaAlO at 1.3 Å, O₂ at 2.7 Å (the cut goes through a plane of O₂, and leaves it partly filled, with O)", "Ta₂O₅ ends, before relaxing and in one cell of its face, in O₂, Ta₂ at 0.8 Å, O₂ at 1.2 Å, O₂ at 2.5 Å"], "other_endings": [], "bonding": "shortest distance across 1.92 Å (O–Al, the film's atom first); contacts within 1.17 times their covalent radii and 0.7 Å of both atoms' shortest: O–Al 1.2 per nm² at 1.92 Å, Ta–O 3.7 per nm² at 2.00–2.05 Å, O–La 6.2 per nm² at 2.49–2.89 Å", "structure": {"cell_A": [[0.0, 5.338, 0.0], [-15.099, 0.0, 0.0], [0.0, 0.0, 50.4]], "symbols": "O La Al O O O La Al O O O La Al O O O La Al O O O La Al O O O La Al O O O La Al O O O La Al O O O La Al O O O La Al O O O La Al O O O La Al O O O La Al O O O La Al O O O La Al O O O La Al O O O La Al O O O La Al O O O La Al O O O La Al O O O La Al O O O La Al O O O La Al O O O La Al O O O La Al O O O La Al O O O La Al O O O La Al O O O O Ta Ta O O O O O O Ta Ta O O O O Ta Ta O O O O O O Ta Ta O O O O Ta Ta O O O O O O Ta Ta O O O O Ta Ta O O O O O O Ta Ta O O O O Ta Ta O O O O O O Ta Ta O O O O Ta Ta O O O O O O Ta Ta O O O O Ta Ta O O O O O O Ta Ta O O O O Ta Ta O O O O O O Ta Ta O O O O Ta Ta O O O O O O Ta Ta O O", "substrate_atoms": 140, "positions_from_the_learned_potential_A": [[-9.44, 4.32, 6.66], [-11.32, 5.28, 7.63], [-9.44, 2.82, 7.74], [-11.32, 2.53, 7.56], [-9.44, 1.28, 8.87], [-9.44, 3.9, 9.19], [-11.33, 2.65, 10.37], [-9.44, 0.0, 10.35], [-11.32, 0.02, 10.35], [-9.44, 4.06, 11.76], [-9.44, 1.38, 11.64], [-11.32, 0.0, 13.02], [-9.44, 2.67, 13.02], [-11.32, 2.67, 13.02], [-9.44, 1.33, 14.36], [-9.44, 4.0, 14.36], [-11.32, 2.67, 15.69], [-9.44, 0.0, 15.69], [-11.32, 0.0, 15.69], [-9.44, 4.0, 17.03], [-9.44, 1.33, 17.03], [-11.32, 0.0, 18.36], [-9.44, 2.67, 18.36], [-11.32, 2.67, 18.36], [-9.4, 1.32, 19.71], [-9.43, 3.99, 19.72], [-11.27, 2.64, 21.02], [-9.42, 5.32, 21.07], [-11.32, 0.04, 20.99], [-9.51, 3.97, 22.4], [-9.38, 1.31, 22.44], [-11.37, 0.03, 23.65], [-9.52, 2.67, 23.82], [-11.42, 2.45, 23.63], [-9.92, 4.12, 24.99], [-5.66, 4.32, 6.66], [-7.55, 5.28, 7.63], [-5.66, 2.82, 7.74], [-7.55, 2.53, 7.56], [-5.66, 1.28, 8.87], [-5.66, 3.9, 9.19], [-7.55, 2.65, 10.37], [-5.66, 0.0, 10.35], [-7.55, 0.02, 10.35], [-5.66, 4.06, 11.76], [-5.66, 1.38, 11.64], [-7.55, 0.0, 13.02], [-5.66, 2.67, 13.02], [-7.55, 2.67, 13.02], [-5.66, 1.33, 14.36], [-5.66, 4.0, 14.36], [-7.55, 2.67, 15.69], [-5.66, 0.0, 15.69], [-7.55, 0.0, 15.69], [-5.66, 4.0, 17.03], [-5.66, 1.33, 17.03], [-7.55, 0.0, 18.36], [-5.66, 2.67, 18.36], [-7.55, 2.67, 18.36], [-5.68, 1.43, 19.83], [-5.63, 4.12, 19.59], [-7.62, 2.65, 21.1], [-5.67, 5.3, 21.06], [-7.54, 5.28, 21.07], [-5.56, 3.79, 22.14], [-5.71, 1.1, 22.74], [-7.71, 5.29, 23.97], [-5.67, 2.74, 23.59], [-7.55, 2.75, 23.67], [-5.68, 4.14, 24.72], [-1.89, 4.32, 6.66], [-3.77, 5.28, 7.63], [-1.89, 2.82, 7.74], [-3.77, 2.53, 7.56], [-1.89, 1.28, 8.87], [-1.89, 3.9, 9.19], [-3.78, 2.65, 10.37], [-1.89, 0.0, 10.35], [-3.77, 0.02, 10.35], [-1.89, 4.06, 11.76], [-1.89, 1.38, 11.64], [-3.77, 0.0, 13.02], [-1.89, 2.67, 13.02], [-3.77, 2.67, 13.02], [-1.89, 1.33, 14.36], [-1.89, 4.0, 14.36], [-3.77, 2.67, 15.69], [-1.89, 0.0, 15.69], [-3.77, 0.0, 15.69], [-1.89, 4.0, 17.03], [-1.89, 1.33, 17.03], [-3.77, 0.0, 18.36], [-1.89, 2.67, 18.36], [-3.77, 2.67, 18.36], [-1.89, 1.35, 19.71], [-1.93, 4.02, 19.68], [-3.74, 2.66, 21.0], [-1.89, 0.01, 21.04], [-3.78, 0.07, 21.06], [-1.88, 3.99, 22.3], [-1.88, 1.29, 22.48], [-3.77, 5.27, 23.78], [-1.83, 2.79, 23.61], [-3.71, 2.57, 23.73], [-1.64, 4.06, 24.96], [-13.21, 4.32, 6.66], [-15.1, 5.28, 7.63], [-13.21, 2.82, 7.74], [-15.1, 2.53, 7.56], [-13.21, 1.28, 8.87], [-13.21, 3.9, 9.19], [-0.0, 2.65, 10.37], [-13.21, 0.0, 10.35], [-15.1, 0.02, 10.35], [-13.21, 4.06, 11.76], [-13.21, 1.38, 11.64], [0.0, 0.0, 13.02], [-13.21, 2.67, 13.02], [0.0, 2.67, 13.02], [-13.21, 1.33, 14.36], [-13.21, 4.0, 14.36], [0.0, 2.67, 15.69], [-13.21, 0.0, 15.69], [0.0, 0.0, 15.69], [-13.21, 4.0, 17.03], [-13.21, 1.33, 17.03], [0.0, 0.0, 18.36], [-13.21, 2.67, 18.36], [0.0, 2.67, 18.36], [-13.22, 1.42, 19.73], [-13.21, 4.13, 19.53], [-0.01, 2.64, 20.97], [-13.22, 5.33, 20.96], [-0.02, 0.0, 20.96], [-13.21, 3.81, 21.99], [-13.26, 1.2, 22.43], [-15.02, 5.32, 23.71], [-13.22, 2.8, 23.48], [-15.07, 2.53, 23.61], [-13.17, 4.29, 24.44], [-14.88, 0.63, 43.74], [-4.48, 3.3, 43.73], [-0.76, 2.11, 42.98], [-3.49, 4.79, 42.98], [-1.96, 3.62, 43.08], [-2.29, 0.95, 43.09], [-4.02, 4.71, 41.17], [-0.23, 2.03, 41.17], [-2.43, 2.81, 39.81], [-1.81, 0.14, 39.8], [-3.38, 4.33, 39.42], [-0.86, 1.66, 39.42], [-4.27, 0.77, 38.64], [-15.07, 3.44, 38.64], [-2.49, 4.45, 37.5], [-1.76, 1.79, 37.5], [-3.38, 0.86, 36.72], [-0.86, 3.53, 36.71], [-4.32, 2.41, 36.34], [-15.03, 5.08, 36.34], [-1.53, 3.18, 34.97], [-2.72, 0.51, 34.97], [-15.02, 1.28, 33.6], [-4.32, 3.95, 33.59], [-0.86, 2.82, 33.22], [-3.38, 0.15, 33.22], [-1.76, 4.57, 32.44], [-2.49, 1.9, 32.44], [-15.09, 2.92, 31.28], [-4.25, 0.24, 31.29], [-0.83, 4.69, 30.45], [-3.35, 2.04, 30.62], [-1.82, 0.88, 30.11], [-2.42, 3.55, 30.12], [-4.16, 1.68, 28.9], [-0.18, 4.31, 28.74], [-2.26, 5.3, 27.31], [-1.65, 2.46, 27.24], [-3.33, 1.6, 27.26], [-0.85, 4.14, 26.87], [-4.0, 3.23, 26.54], [-14.75, 0.31, 26.21], [-4.81, 0.63, 43.74], [-9.51, 3.3, 43.73], [-5.79, 2.11, 42.98], [-8.53, 4.79, 42.98], [-7.0, 3.62, 43.08], [-7.33, 0.95, 43.09], [-9.06, 4.71, 41.17], [-5.26, 2.03, 41.17], [-7.47, 2.81, 39.81], [-6.84, 0.14, 39.8], [-8.42, 4.33, 39.42], [-5.89, 1.66, 39.42], [-9.31, 0.77, 38.64], [-5.0, 3.44, 38.64], [-7.52, 4.45, 37.5], [-6.79, 1.79, 37.5], [-8.42, 0.86, 36.72], [-5.89, 3.53, 36.71], [-9.35, 2.41, 36.34], [-4.96, 5.08, 36.34], [-6.56, 3.18, 34.97], [-7.75, 0.51, 34.97], [-4.95, 1.28, 33.6], [-9.36, 3.95, 33.59], [-5.9, 2.82, 33.22], [-8.41, 0.15, 33.22], [-6.79, 4.57, 32.44], [-7.52, 1.9, 32.44], [-5.0, 2.95, 31.29], [-9.29, 0.26, 31.28], [-5.87, 4.68, 30.47], [-8.39, 1.99, 30.5], [-6.78, 0.9, 30.22], [-7.45, 3.53, 30.08], [-8.84, 1.41, 28.71], [-5.32, 4.54, 28.64], [-7.17, 0.14, 26.44], [-6.55, 2.67, 26.9], [-8.2, 1.8, 26.95], [-5.57, 4.32, 26.74], [-8.94, 3.5, 27.12], [-4.45, 0.6, 26.05], [-9.85, 0.63, 43.74], [-14.54, 3.3, 43.73], [-10.82, 2.11, 42.98], [-13.56, 4.79, 42.98], [-12.03, 3.62, 43.08], [-12.36, 0.95, 43.09], [-14.09, 4.71, 41.17], [-10.29, 2.03, 41.17], [-12.5, 2.81, 39.81], [-11.88, 0.14, 39.8], [-13.45, 4.33, 39.42], [-10.93, 1.66, 39.42], [-14.34, 0.77, 38.64], [-10.04, 3.44, 38.64], [-12.55, 4.45, 37.5], [-11.82, 1.79, 37.5], [-13.45, 0.86, 36.72], [-10.93, 3.53, 36.71], [-14.38, 2.41, 36.34], [-9.99, 5.08, 36.34], [-11.6, 3.18, 34.97], [-12.78, 0.51, 34.97], [-9.99, 1.28, 33.6], [-14.39, 3.95, 33.59], [-10.93, 2.82, 33.22], [-13.45, 0.15, 33.22], [-11.82, 4.57, 32.44], [-12.55, 1.9, 32.44], [-10.03, 2.93, 31.24], [-14.34, 0.26, 31.3], [-10.93, 4.71, 30.5], [-13.43, 2.04, 30.57], [-11.84, 0.94, 30.21], [-12.54, 3.58, 30.14], [-13.96, 1.5, 28.78], [-10.51, 4.53, 28.7], [-11.93, 0.23, 26.46], [-11.81, 2.66, 27.0], [-13.45, 1.48, 27.02], [-10.75, 4.11, 26.83], [-14.34, 2.94, 26.39], [-9.19, 1.48, 25.3]], "relaxed_positions_A": [[-9.44, 4.32, 6.66], [-11.32, 5.28, 7.63], [-9.44, 2.82, 7.74], [-11.32, 2.53, 7.56], [-9.44, 1.28, 8.87], [-9.44, 3.9, 9.19], [-11.33, 2.65, 10.37], [-9.44, 0.0, 10.35], [-11.32, 0.02, 10.35], [-9.44, 4.06, 11.76], [-9.44, 1.38, 11.64], [-11.32, 0.0, 13.02], [-9.44, 2.67, 13.02], [-11.32, 2.67, 13.02], [-9.44, 1.33, 14.36], [-9.44, 4.0, 14.36], [-11.32, 2.67, 15.69], [-9.44, 0.0, 15.69], [-11.32, 0.0, 15.69], [-9.44, 4.0, 17.03], [-9.44, 1.33, 17.03], [-11.32, 0.0, 18.36], [-9.44, 2.67, 18.36], [-11.32, 2.67, 18.36], [-9.4, 1.32, 19.73], [-9.43, 3.99, 19.73], [-11.28, 2.65, 21.02], [-9.42, 5.33, 21.09], [-11.31, 0.04, 21.01], [-9.51, 3.99, 22.44], [-9.38, 1.32, 22.47], [-11.37, 0.04, 23.67], [-9.52, 2.68, 23.85], [-11.42, 2.46, 23.66], [-9.92, 4.11, 25.03], [-5.66, 4.32, 6.66], [-7.55, 5.28, 7.63], [-5.66, 2.82, 7.74], [-7.55, 2.53, 7.56], [-5.66, 1.28, 8.87], [-5.66, 3.9, 9.19], [-7.55, 2.65, 10.37], [-5.66, 0.0, 10.35], [-7.55, 0.02, 10.35], [-5.66, 4.06, 11.76], [-5.66, 1.38, 11.64], [-7.55, 0.0, 13.02], [-5.66, 2.67, 13.02], [-7.55, 2.67, 13.02], [-5.66, 1.33, 14.36], [-5.66, 4.0, 14.36], [-7.55, 2.67, 15.69], [-5.66, 0.0, 15.69], [-7.55, 0.0, 15.69], [-5.66, 4.0, 17.03], [-5.66, 1.33, 17.03], [-7.55, 0.0, 18.36], [-5.66, 2.67, 18.36], [-7.55, 2.67, 18.36], [-5.69, 1.43, 19.84], [-5.63, 4.11, 19.61], [-7.61, 2.66, 21.1], [-5.68, 5.3, 21.07], [-7.54, 5.28, 21.1], [-5.55, 3.81, 22.18], [-5.72, 1.12, 22.75], [-7.71, 5.3, 23.97], [-5.66, 2.75, 23.61], [-7.55, 2.75, 23.71], [-5.68, 4.14, 24.75], [-1.89, 4.32, 6.66], [-3.77, 5.28, 7.63], [-1.89, 2.82, 7.74], [-3.77, 2.53, 7.56], [-1.89, 1.28, 8.87], [-1.89, 3.9, 9.19], [-3.78, 2.65, 10.37], [-1.89, 0.0, 10.35], [-3.77, 0.02, 10.35], [-1.89, 4.06, 11.76], [-1.89, 1.38, 11.64], [-3.77, 0.0, 13.02], [-1.89, 2.67, 13.02], [-3.77, 2.67, 13.02], [-1.89, 1.33, 14.36], [-1.89, 4.0, 14.36], [-3.77, 2.67, 15.69], [-1.89, 0.0, 15.69], [-3.77, 0.0, 15.69], [-1.89, 4.0, 17.03], [-1.89, 1.33, 17.03], [-3.77, 0.0, 18.36], [-1.89, 2.67, 18.36], [-3.77, 2.67, 18.36], [-1.9, 1.35, 19.72], [-1.93, 4.02, 19.69], [-3.75, 2.66, 21.0], [-1.89, 0.01, 21.05], [-3.79, 0.07, 21.08], [-1.89, 4.01, 22.33], [-1.89, 1.3, 22.5], [-3.77, 5.29, 23.78], [-1.83, 2.79, 23.63], [-3.71, 2.57, 23.76], [-1.64, 4.07, 24.99], [-13.21, 4.32, 6.66], [-15.1, 5.28, 7.63], [-13.21, 2.82, 7.74], [-15.1, 2.53, 7.56], [-13.21, 1.28, 8.87], [-13.21, 3.9, 9.19], [-0.0, 2.65, 10.37], [-13.21, 0.0, 10.35], [-15.1, 0.02, 10.35], [-13.21, 4.06, 11.76], [-13.21, 1.38, 11.64], [0.0, 0.0, 13.02], [-13.21, 2.67, 13.02], [0.0, 2.67, 13.02], [-13.21, 1.33, 14.36], [-13.21, 4.0, 14.36], [0.0, 2.67, 15.69], [-13.21, 0.0, 15.69], [0.0, 0.0, 15.69], [-13.21, 4.0, 17.03], [-13.21, 1.33, 17.03], [0.0, 0.0, 18.36], [-13.21, 2.67, 18.36], [0.0, 2.67, 18.36], [-13.22, 1.42, 19.75], [-13.21, 4.13, 19.55], [-0.0, 2.64, 20.98], [-13.21, 5.33, 20.98], [-0.02, 0.01, 20.98], [-13.22, 3.81, 22.02], [-13.26, 1.21, 22.45], [-15.03, 5.32, 23.71], [-13.22, 2.81, 23.51], [-15.07, 2.54, 23.64], [-13.17, 4.31, 24.47], [-14.88, 0.63, 43.77], [-4.48, 3.3, 43.77], [-0.76, 2.12, 43.02], [-3.5, 4.79, 43.02], [-1.97, 3.62, 43.12], [-2.3, 0.96, 43.12], [-4.03, 4.71, 41.2], [-0.23, 2.03, 41.2], [-2.44, 2.81, 39.84], [-1.81, 0.14, 39.83], [-3.39, 4.33, 39.45], [-0.87, 1.66, 39.45], [-4.28, 0.77, 38.67], [-15.07, 3.44, 38.67], [-2.49, 4.46, 37.53], [-1.76, 1.79, 37.53], [-3.39, 0.87, 36.75], [-0.87, 3.54, 36.75], [-4.32, 2.41, 36.37], [-15.03, 5.08, 36.37], [-1.53, 3.18, 35.0], [-2.72, 0.51, 35.0], [-15.02, 1.28, 33.63], [-4.33, 3.95, 33.63], [-0.87, 2.82, 33.25], [-3.39, 0.15, 33.25], [-1.76, 4.57, 32.47], [-2.49, 1.9, 32.47], [-15.09, 2.91, 31.32], [-4.26, 0.24, 31.33], [-0.83, 4.68, 30.47], [-3.36, 2.03, 30.64], [-1.83, 0.87, 30.14], [-2.43, 3.54, 30.16], [-4.19, 1.68, 28.94], [-0.18, 4.31, 28.76], [-2.26, 5.3, 27.37], [-1.65, 2.46, 27.28], [-3.33, 1.6, 27.31], [-0.86, 4.14, 26.88], [-4.0, 3.23, 26.58], [-14.76, 0.31, 26.25], [-4.82, 0.63, 43.77], [-9.51, 3.3, 43.77], [-5.8, 2.12, 43.02], [-8.53, 4.79, 43.02], [-7.0, 3.62, 43.12], [-7.33, 0.96, 43.12], [-9.06, 4.71, 41.2], [-5.26, 2.03, 41.2], [-7.47, 2.81, 39.84], [-6.85, 0.14, 39.83], [-8.42, 4.33, 39.45], [-5.9, 1.66, 39.45], [-9.31, 0.77, 38.67], [-5.01, 3.44, 38.67], [-7.53, 4.46, 37.53], [-6.8, 1.79, 37.53], [-8.42, 0.87, 36.75], [-5.9, 3.54, 36.75], [-9.36, 2.41, 36.37], [-4.96, 5.08, 36.37], [-6.57, 3.18, 35.0], [-7.75, 0.51, 35.0], [-4.96, 1.28, 33.63], [-9.36, 3.95, 33.63], [-5.9, 2.82, 33.25], [-8.42, 0.15, 33.25], [-6.8, 4.57, 32.47], [-7.53, 1.9, 32.47], [-5.01, 2.94, 31.33], [-9.29, 0.25, 31.31], [-5.87, 4.67, 30.49], [-8.4, 1.98, 30.52], [-6.8, 0.89, 30.25], [-7.45, 3.52, 30.12], [-8.87, 1.42, 28.74], [-5.32, 4.52, 28.68], [-7.16, 0.14, 26.49], [-6.55, 2.68, 26.92], [-8.21, 1.81, 26.98], [-5.57, 4.32, 26.75], [-8.94, 3.5, 27.16], [-4.44, 0.6, 26.09], [-9.85, 0.63, 43.77], [-14.55, 3.3, 43.77], [-10.83, 2.12, 43.02], [-13.56, 4.79, 43.02], [-12.04, 3.62, 43.12], [-12.37, 0.96, 43.12], [-14.09, 4.71, 41.2], [-10.3, 2.03, 41.2], [-12.5, 2.81, 39.84], [-11.88, 0.14, 39.83], [-13.45, 4.33, 39.45], [-10.93, 1.66, 39.45], [-14.34, 0.77, 38.67], [-10.04, 3.44, 38.67], [-12.56, 4.46, 37.53], [-11.83, 1.79, 37.53], [-13.45, 0.87, 36.75], [-10.93, 3.54, 36.75], [-14.39, 2.41, 36.37], [-10.0, 5.08, 36.37], [-11.6, 3.18, 35.0], [-12.79, 0.51, 35.0], [-9.99, 1.28, 33.63], [-14.39, 3.95, 33.63], [-10.93, 2.82, 33.25], [-13.45, 0.15, 33.25], [-11.83, 4.57, 32.47], [-12.56, 1.9, 32.47], [-10.04, 2.92, 31.28], [-14.34, 0.25, 31.33], [-10.92, 4.69, 30.53], [-13.43, 2.03, 30.6], [-11.85, 0.93, 30.24], [-12.54, 3.57, 30.18], [-14.01, 1.5, 28.82], [-10.5, 4.52, 28.74], [-11.94, 0.24, 26.5], [-11.82, 2.67, 27.06], [-13.46, 1.48, 27.06], [-10.75, 4.11, 26.85], [-14.34, 2.95, 26.42], [-9.2, 1.48, 25.32]], "largest_force_eV_per_A": 0.038}, "notes_on_the_results": {"warnings": ["LaAlO₃'s bare levels, and so the dipole, are those of its partly filled plane, and may be far from a real surface's. So may the line-up, where the crystals hardly bond.", "The joined cell has rearranged, moving an atom of O in Ta₂O₅ by 1.7 Å, and another search could end elsewhere.", "The crystals have begun to react or mix, and the values include that. These atoms have lost at least half of their shortest bonds to their own crystal, and are bonded to the other: 1 O of Ta₂O₅ (from Ta to Al)."]}, "run_times": ["structure search with the learned potential PET-MAD and D3 (266 atoms): 953 s on 16 vCPUs (AMD EPYC).", "r²SCAN+rVV10 potentials and edges of a bulk crystal in our DFT code, 2 runs (5 to 14 atoms): 4 to 9 s each on 16 vCPUs (AMD EPYC, Intel Xeon).", "HSE06 band edges of a bulk crystal in our DFT code, 2 runs (5 to 14 atoms): 5 to 10 s each on 16 vCPUs (AMD EPYC).", "r²SCAN+rVV10 relaxation of a slab in our DFT code, 3 runs (126 to 266 atoms): 161 to 1,932 s each on 16 vCPUs (AMD EPYC).", "r²SCAN+rVV10 single point of a slab in our DFT code, 3 runs (126 to 266 atoms): 72 to 288 s each on 16 vCPUs (AMD EPYC)."]}